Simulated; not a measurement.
{"formula": "Sc2GeN", "space_group": "R-3m", "property": "plasma frequency and Fermi velocity", "method": {"name": "r²SCAN", "program": "The DFT code and BoltzTraP2 26.3.1", "known_error": "In our tests on 28 metals, its plasma frequencies missed the measured ones by 13% in the median and were mostly too high, most of all in the magnets Fe and FeSn, at 1.7 and 2.6 times the measured."}, "notes": ["BoltzTraP2 interpolated the bands from 319 irreducible k-points. The sums over the Fermi surface are at 300 K, without spin–orbit coupling. The plasma frequency is Drude's, unscreened. All electrons are taken to have one mean free path λ, which isn't calculated. Correlations that make electrons heavier are left out."], "values": {"plasma_frequency_eV": 4.03, "rms_fermi_velocity_1e5_m_per_s": 6.06, "resistivity_times_mean_free_path_1e-16_ohm_m2": 19.6, "lowest_plasma_frequency_eV": 2.18, "highest_plasma_frequency_eV": 4.69, "resistivity_times_mean_free_path_along_best_axis_1e-16_ohm_m2": 15.0, "resistivity_times_mean_free_path_along_worst_axis_1e-16_ohm_m2": 49.8}, "structure": {"cell": {"a": 3.245, "c": 20.168}, "sites": [["Sc", "6c", 0, 0, 0.2271], ["Ge", "3a", 0, 0, 0], ["N", "3b", 0, 0, 0.5]], "relaxed_in": "r²SCAN", "starting_structure": "a guess, made by putting other elements into a known structure and scaling its cell"}, "ground_state": {"method": "r²SCAN", "program": "dft", "energy_above_hull_meV_per_atom": 115, "magnetic_order": "none"}, "notes_on_the_results": {"notes": ["The plasma frequency is 4.69 eV in the ab plane and 2.18 along c, with a root mean square of 4.03.", "The resistivity times λ is 15.0 × 10⁻¹⁶ Ω m² in the ab plane and 49.8 along c, with a harmonic mean of 19.6."]}, "run_times": {"this_property": ["r²SCAN single point with band energies, 3 runs (4 atoms, 722 k-points): from 7 s (bands at 144 k-points) to 9 s (bands at 319 k-points) on 4 vCPUs (AMD EPYC), summing to 24 s.", "BoltzTraP2, band interpolation and Boltzmann transport, 2 runs (4 atoms, 3 bands): 5 s (319 irreducible k-points) and 6 s (144 irreducible k-points) on 4 vCPUs (AMD EPYC).", "Together these used 2.3 vCPU-minutes."]}}